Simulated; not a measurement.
{"formula": "Nb7Ir6", "space_group": "R-3m", "property": "orbital make-up of the electronic states", "method": {"name": "r²SCAN, with Löwdin's projections of the states", "program": "our DFT code", "known_error": "In our tests on 61 crystals, our DFT code and VASP agreed within 0.05 eV on a centre and 1 point on a share nine times in ten, but another choice of orbitals often changes a share by 10 to 60% of itself, and typically moves a centre by 0.1 eV, or by 0.3 for an early metal's d and 0.7 for a metal's p."}, "notes": ["Our DFT code projects the states on free atoms' orbitals, made orthogonal by Löwdin's method, and our own script averages over energy, so counts and shares are approximate.", "A shell's centre is the mean energy of the middle 80% of its filled states, over all its element's atoms, and its marks are the means around their 10% and 90% points. Its count includes its share of the bonds, so a formally empty shell has one too.", "Energies are from the Fermi level, and states are counted down to −12 eV, or −17 for Nb 4d. A shell may have gaps between its marks, so its centre is a mean and needn't be a level. Weight in a distant band can pull a mark far out, and the centre too.", "Densities of states are of both spins, and are converged to about 5%, except beside narrow peaks and in dips. Those at the Fermi level are averaged over about 0.1 eV, so beside a steep edge they take in its tail.", "The rest of the states lies in shells that aren't named, such as most elements' outer s, or in no orbital, as between the atoms. Most metals' empty p shells aren't projected on, so their neighbours' counts and shares take in part of that weight.", "These states are calculated without spin–orbit coupling, which would split Ir 5d."], "values": {"filled_shells": {"Nb 4d": {"electrons_per_atom": 4.2, "centre_eV": -2.48, "lower_mark_eV": -5.4, "upper_mark_eV": -0.4}, "Ir 5d": {"electrons_per_atom": 7.8, "centre_eV": -3.63, "lower_mark_eV": -5.8, "upper_mark_eV": -1.1}}, "states_at_the_fermi_level_per_eV_per_atom": 0.81, "mean_states_per_eV_per_atom_in_ranges_from_the_fermi_level": {"−1.5 to 0 eV": 0.94, "−0.3 to 0 eV": 0.94, "0 to 0.3 eV": 0.74, "0 to 1.5 eV": 0.7}, "shares_at_the_fermi_level_percent": {"Nb 4d": 60, "Ir 5d": 27, "the rest": 12}, "states_at_the_fermi_level_per_eV_per_atom_of_its_element": {"Nb 4d": 0.91, "Ir 5d": 0.48}}, "structure": {"cell": {"a": 5.275, "c": 26.655}, "sites": [["Nb", "3a", 0, 0, 0], ["Nb", "6c", 0, 0, 0.166], ["Nb", "6c", 0, 0, 0.3481], ["Nb", "6c", 0, 0, 0.4512], ["Ir", "18h", 0.1638, 0.8362, 0.7457]], "relaxed_in": "r²SCAN", "starting_structure": "a guess, made by putting other elements into another crystal's structure, and relaxing or resizing it with learned potentials"}, "ground_state": {"method": "r²SCAN", "program": "our DFT code", "energy_above_hull_meV_per_atom": 31, "magnetic_order": "none"}, "notes_on_the_results": {"notes": ["Within 1.5 eV of the Fermi level the density of states, per eV and atom and averaged over about 0.1 eV, is highest (1.07) at the lower end of that range. Within 1.5 eV of the Fermi level it is lowest (0.53) at +0.85 eV."]}, "run_times": {"this_property": ["Our DFT code, r²SCAN single point with density of states (13 atoms, 8×8×8 k-mesh, 15×15×15 k-mesh for the density of states): 90 s on 16 vCPUs (Intel Xeon)."]}}